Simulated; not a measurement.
{"formula": "CaSi2O5", "space_group": "C2/c", "property": "orbital make-up of the electronic states", "method": {"name": "r²SCAN, with Löwdin's projections of the states", "program": "our DFT code", "known_error": "In our tests on 61 crystals, our DFT code and VASP agreed within 0.05 eV on a centre and 1 point on a share nine times in ten, but another choice of orbitals often changes a share by 10 to 60% of itself, and typically moves a centre by 0.1 eV, or by 0.3 for an early metal's d and 0.7 for a metal's p."}, "notes": ["Our DFT code projects the states on free atoms' orbitals, made orthogonal by Löwdin's method, and our own script averages over energy, so counts and shares are approximate.", "A shell's centre is the mean energy of the middle 80% of its filled states, over all its element's atoms, and its marks are the means around their 10% and 90% points. Its count includes its share of the bonds, so a formally empty shell has one too.", "What a shell has below the lowest energy that is counted, as in the 2s bands of N, O and F, is left out, so its count can be short.", "Energies are from the valence-band top, and states are counted down to −12 eV. A shell may have gaps between its marks, so its centre is a mean and needn't be a level. Weight in a distant band can pull a mark far out, and the centre too.", "The shares of the highest filled and the lowest empty state are means over any states that are degenerate with them. Those within 0.3 eV can differ, since a flatter band nearby can outweigh that state.", "The empty d shell of Ca is projected on for the shares, and not for the counts.", "The d shell of Ca is wide enough to take in part of the neighbours' states, so its weight in the filled states can be too high.", "The remaining notes are on the crystal's structure and ground state.", "The gap in r²SCAN is typically 20 to 30% too narrow, by our tests."], "caution": "Some of these results are doubtful; see the notes after them.", "values": {"filled_shells": {"Si 3p": {"electrons_per_atom": 0.9, "centre_eV": -5.44, "lower_mark_eV": -7.4, "upper_mark_eV": -2.9}, "O 2p": {"electrons_per_atom": 5.2, "centre_eV": -3.13, "lower_mark_eV": -6.7, "upper_mark_eV": -0.8}}, "shares_within_0.3_eV_of_the_valence_band_top_percent": {"O 2p": 96, "Ca 3d": 1, "Si 3p": 1, "the rest": 2}, "shares_within_0.3_eV_of_the_conduction_band_bottom_percent": {"Ca 3d": 13, "O 2p": 4, "Si 3p": 3, "the rest": 80}, "shares_of_the_highest_filled_state_percent": {"O 2p": 97, "Ca 3d": 1, "the rest": 2}, "shares_of_the_lowest_empty_state_percent": {"Ca 3d": 11, "O 2p": 2, "Si 3p": 2, "the rest": 85}}, "structure": {"cell": {"a": 6.355, "b": 8.393, "c": 6.561, "beta": 113.35}, "sites": [["Ca", "4e", 0, 0.3286, 0.25], ["Si", "4a", 0, 0, 0], ["Si", "4e", 0, 0.6858, 0.25], ["O", "4e", 0, 0.0593, 0.25], ["O", "8f", 0.0958, 0.2003, 0.6037], ["O", "8f", 0.1977, 0.4332, 0.9129]], "relaxed_in": "r²SCAN", "starting_structure": "a guess, made by putting other elements into another crystal's structure, and relaxing or resizing it with learned potentials"}, "ground_state": {"method": "r²SCAN", "program": "our DFT code", "energy_above_hull_meV_per_atom": 61, "magnetic_order": "none"}, "notes_on_the_results": {"notes": ["The rest of the states lies in shells that aren't named, such as most elements' outer s, or in no orbital, as between the atoms. At the conduction-band bottom it is so large that the named shells are a poor description. Most metals' empty p shells aren't projected on, so their neighbours' counts and shares take in part of that weight.", "The remaining notes are on the crystal's structure and ground state.", "The crystal's relaxation began in space group P-1 with 16 atoms in the primitive cell, and ended within 0.03 Å of the higher symmetry of space group C2/c."]}, "run_times": {"this_property": ["Our DFT code, r²SCAN single point with density of states, 2 runs (16 atoms, 144 k-points, 1,296-point k-mesh for the density of states): 34 to 40 s each on 16 vCPUs (AMD EPYC).", "Of these, the runs added for the analysis of the shells (methods run: r²SCAN) used 9.1 vCPU-minutes.", "Of these, the runs added for the analysis of the band edges (methods run: r²SCAN) used 11 vCPU-minutes.", "A calculation may also rest on runs that weren't added for it."]}}